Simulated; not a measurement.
{"property": "ideal shear strength", "host": "RuSi", "host_structure": "B2", "load": "shear on (1 1 0) along [0 0 1]", "hydrostatic_pressure_GPa": 8, "series": ["The ideal strength of B2 RuSi in shear on (1 1 0) along [0 0 1], by pressure"], "definition": "The crystal's (1 1 0) planes, whose normal is z, are sheared evenly towards [0 0 1], which is x, with its atoms and the other five stresses relaxed. The pressure, which is negative in tension, is applied first and kept. Strains are from that state, and stresses are beyond it. The ideal strength is the first peak of the true stress against the engineering strain, along a path that keeps the cell's periodicity and the symmetry that the load leaves. It is an upper bound for a crystal with no defects, and real ones usually fail far below it.", "method": "r²SCAN, PBEsol and RPBE each relaxed the crystal and followed its own path, in VASP 6.6.1 (a patched build), in a cell of 2 atoms with 6,750 k-points and Methfessel–Paxton smearing of 0.2 eV. All values are from plane waves to 600 eV and the PAW datasets Ru_sv_GW and Si. Stresses were corrected for the basis's Pulay stress. An optimiser of ours relaxed whatever the load's symmetry leaves free, until what was left should change the stress by about 1% or 0.02 GPa, though a point, even the peak, can be some 6% high where the crystal is about to give way. The highest point was then nudged, within that symmetry, and relaxed again more tightly. A fall of under 2% or 0.12 GPa isn't counted as a peak. The peak is the highest calculated point, so its strain can be off by half a step, and its stress can be about 2% low. The runs had no spin, and at the highest stress a start from parallel moments found no lower state. r²SCAN's path was tested near its highest stress, and further back if it was unstable there. The test took the phonons by finite displacements (Phonopy), at the 16 wavevectors of a supercell of 32 atoms with 192 k-points, and long waves in every direction from the elastic constants under that stress. It misses instabilities at other wavevectors, and any that has healed by that strain. Wavevectors are in the conventional cell's reciprocal vectors. A long wave's stiffness isn't given where a phonon at Γ is imaginary. There is no spin–orbit coupling, zero-point motion or temperature.", "known_errors": "Values of this sort haven't been checked against measurements. In a sample of cases, a finer k-mesh with less smearing moved most peaks by under 1%, but several metals' by up to 7%. Where a curve pauses, the mesh can also decide whether that pause counts as the first peak, and so change the value severalfold. Single points in a second code, our DFT code, on the same structures gave most peak stresses within 2%, and all over 1 GPa within 6%. A metal's first slope is less certain than its peak. ", "peak_stress_GPa": {"r2SCAN": 20.1, "PBEsol": 20.0, "RPBE": 17.3}, "agreement": "The methods span 2.8 GPa, or 15% of their mean size.", "strain_at_the_peak_percent": {"r2SCAN": 28.0, "PBEsol": 28.0, "RPBE": 31.5}, "how_the_path_ends": {"r2SCAN, PBEsol and RPBE": "The stress passes through a smooth peak."}, "earlier_instability": "In r²SCAN the path becomes unstable at about 12.8% strain and 13.7 GPa, which is 68% of its highest stress, by a soft phonon at q = (0.5, 0.5, 0). Beyond that the crystal would leave this path. It may fail there, or turn into a less symmetric form that carries more, which wasn't followed.", "unstrained_crystal": {"space_group": "Pm-3m (221)", "conventional_cell_to_which_the_indices_refer": {"r2SCAN": {"a_ang": 2.887}, "PBEsol": {"a_ang": 2.885}, "RPBE": {"a_ang": 2.918}}, "structure_r2SCAN": {"cell_ang": [[0.0, 2.041, 2.041], [0.0, -2.041, 2.041], [2.887, 0.0, 0.0]], "atoms_ang": ["Ru 0.000 0.000 0.000", "Si 1.444 0.000 2.041"]}}, "path_r2SCAN": {"columns": ["strain_percent", "stress_GPa", "enthalpy_meV_per_atom", "volume_change_percent", "strain_along_z_percent", "the_Ru–Si_bond_that_stretches_most_ang"], "rows": ["0.0 | 0.0 | 0.0 | 0.0 | 0.0 | 2.5", "1.4 | 1.29 | 0.7 | 0.0 | 0.0 | 2.517", "3.5 | 3.45 | 4.3 | 0.1 | 0.0 | 2.543", "7.0 | 7.45 | 18.6 | 0.4 | 0.4 | 2.592", "10.5 | 11.4 | 43.3 | 0.9 | 1.0 | 2.648", "14.0 | 14.9 | 77.7 | 1.5 | 2.0 | 2.711", "17.5 | 17.6 | 119.9 | 2.3 | 3.2 | 2.777", "21.0 | 19.1 | 167.1 | 3.1 | 4.5 | 2.847", "24.5 | 19.8 | 216.6 | 4.0 | 5.9 | 2.919", "28.0 | 20.1 | 266.8 | 5.0 | 7.2 | 2.99", "31.5 | 20.0 | 316.9 | 6.0 | 8.5 | 3.062", "35.0 | 19.7 | 366.1 | 6.9 | 9.7 | 3.133"]}, "tests_of_stability_r2SCAN": {"columns": ["strain_percent", "lowest_phonon", "stiffness_of_the_softest_long_wave_GPa"], "rows": ["7.0 | 3.76 THz at q = (0.5, 0.5, 0) | 95.3", "10.5 | 2.44 THz at q = (0.5, 0.5, 0) | 86.1", "14.0 | 1.80i THz at q = (0.5, 0.5, 0) | 73.6", "24.5 | 4.62i THz at q = (0.5, 0.5, 0) | –"]}, "path_PBEsol_strain_percent_and_stress_GPa": "0.0 0.0; 1.4 1.28; 3.5 3.46; 7.0 7.48; 10.5 11.3; 14.0 14.7; 17.5 17.3; 21.0 18.9; 24.5 19.7; 28.0 20.0; 31.5 20.0; 35.0 19.8; 38.5 19.5", "path_RPBE_strain_percent_and_stress_GPa": "0.0 0.0; 1.4 1.09; 3.5 2.93; 7.0 6.35; 10.5 9.74; 14.0 12.7; 17.5 14.9; 21.0 16.3; 24.5 17.0; 28.0 17.3; 31.5 17.3; 35.0 17.2; 38.5 17.0; 42.0 16.7", "at_the_highest_stress_r2SCAN": {"space_group": "C2/m (12)", "stresses_xx_yy_zz_yz_xz_xy_GPa_tension_positive": [0.04, -0.01, -0.03, 0.0, 20.1, 0.0], "bonds_in_the_cell_with_their_lengths_unstrained_and_here_ang": ["2 Ru–Si: 2.50 to 2.99", "2 Ru–Ru: 2.89 to 3.00", "2 Si–Si: 2.89 to 3.00", "1 Ru–Ru: 2.89 to 2.93", "1 Si–Si: 2.89 to 2.93", "4 Ru–Si: 2.50 to 2.45", "2 Ru–Si: 2.50 to 2.36"], "structure": {"cell_ang": [[0.572, 1.968, 2.189], [0.572, -1.968, 2.189], [2.931, 0.0, 0.0]], "atoms_ang": ["Ru 0.000 0.000 0.000", "Si 2.037 0.000 2.189"]}}, "run_times": ["r²SCAN relaxation of the crystal, in VASP, 2 runs (2 atoms): 73 to 210 s each on 16 vCPUs (AMD EPYC).", "r²SCAN relaxations along the path, in VASP (2 atoms): 1,307 s on 16 vCPUs (AMD EPYC).", "r²SCAN single point at the peak, and a trial of moments, in VASP (2 atoms): 285 s on 16 vCPUs (AMD EPYC).", "r²SCAN phonons and stiffness of the unstrained crystal, in VASP (32 atoms): 1,200 s on 32 vCPUs (AMD EPYC).", "r²SCAN phonons and stiffness of the strained crystal, in VASP, 4 runs (32 atoms): 4,960 to 9,961 s each on 32 vCPUs (AMD EPYC, Intel Xeon).", "PBEsol relaxation of the crystal, in VASP (2 atoms): 30 s on 16 vCPUs (AMD EPYC).", "PBEsol relaxations along the path, in VASP (2 atoms): 642 s on 16 vCPUs (AMD EPYC).", "RPBE relaxation of the crystal, in VASP (2 atoms): 28 s on 16 vCPUs (AMD EPYC).", "RPBE relaxations along the path, in VASP (2 atoms): 974 s on 16 vCPUs (Intel Xeon)."]}